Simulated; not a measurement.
{"series": "The (110) films of Rh (fcc), with H on the upper face", "what_changes": "the thickness", "about": "These values are gathered from the members' own records, and the series may have further members that aren't given here. A pair of members is compared in the methods that have both. The methods disagree on it if two put it in opposite orders, each by more than any stated margin, and it's otherwise too close to tell if one is within that margin. Signs are counted likewise. A percentage is null where the mean size is within the margin. Agreement between methods doesn't show that they're right.", "quantities": [{"quantity": "the ballistic conductance per area along [1-10], in 1/(fΩ m²)", "methods_and_checks": ["Plane-wave DFT in VASP, for perfect, free-standing cuts through the crystal, relaxed in r²SCAN, and scaled to each other method's lattice. The cover has one atom in each repeat of the bare film, or 9.8 per nm². It's perfectly ordered, so it changes the bands but scatters nothing. Its atoms lie 2.7 Å apart, in rows that are 3.8 Å apart and run at 0° to [1-10] and 90° to [001]. Sizes are nominal. The ballistic conductance counts the open channels at 300 K, and isn't a resistivity. It hasn't been checked against measurements."], "members": [{"member": "0.67 nm, of Rh5H", "note": "It has moments in r²SCAN, unlike the bulk in these runs. r²SCAN tends to overestimate a metal's moments, so they may be too large or spurious. The methods differ by over half on the largest moment, which is part of their spread.", "r²SCAN": 1.5, "PBEsol": 1.53, "RPBE": 1.51}, {"member": "1.21 nm, of Rh9H", "note": "It has moments in r²SCAN, unlike the bulk in these runs. r²SCAN tends to overestimate a metal's moments, so they may be too large or spurious. The methods differ by over half on the largest moment, which is part of their spread.", "r²SCAN": 1.53, "PBEsol": 1.58, "RPBE": 1.51}], "agreement": {"margin": 0.07, "all methods": {"on_each_member's_sign": {"agree": 2, "disagree": 0}, "on_each_pair's_order": {"agree": 0, "disagree": 0, "too_close_to_tell": 1}}, "PBEsol against r²SCAN": {"on_each_member's_sign": {"agree": 2, "disagree": 0}, "on_each_pair's_order": {"agree": 0, "disagree": 0, "too_close_to_tell": 1}, "mean_difference": 0.04, "mean_absolute_difference_as_percent_of_the_mean_size": 2.6, "mean_absolute_difference_in_changes_between_members_as_percent_of_their_mean_size": null}, "RPBE against r²SCAN": {"on_each_member's_sign": {"agree": 2, "disagree": 0}, "on_each_pair's_order": {"agree": 0, "disagree": 0, "too_close_to_tell": 1}, "mean_difference": -0.005, "mean_absolute_difference_as_percent_of_the_mean_size": 1.0, "mean_absolute_difference_in_changes_between_members_as_percent_of_their_mean_size": null}}}, {"quantity": "the ballistic conductance per area along [001], in 1/(fΩ m²)", "methods_and_checks": ["Plane-wave DFT in VASP, for perfect, free-standing cuts through the crystal, relaxed in r²SCAN, and scaled to each other method's lattice. The cover has one atom in each repeat of the bare film, or 9.8 per nm². It's perfectly ordered, so it changes the bands but scatters nothing. Its atoms lie 2.7 Å apart, in rows that are 3.8 Å apart and run at 0° to [1-10] and 90° to [001]. Sizes are nominal. The ballistic conductance counts the open channels at 300 K, and isn't a resistivity. It hasn't been checked against measurements."], "members": [{"member": "0.67 nm, of Rh5H", "note": "It has moments in r²SCAN, unlike the bulk in these runs. r²SCAN tends to overestimate a metal's moments, so they may be too large or spurious. The methods differ by over half on the largest moment, which is part of their spread.", "r²SCAN": 1.19, "PBEsol": 1.19, "RPBE": 1.15}, {"member": "1.21 nm, of Rh9H", "note": "It has moments in r²SCAN, unlike the bulk in these runs. r²SCAN tends to overestimate a metal's moments, so they may be too large or spurious. The methods differ by over half on the largest moment, which is part of their spread.", "r²SCAN": 1.15, "PBEsol": 1.36, "RPBE": 1.32}], "agreement": {"margin": 0.07, "all methods": {"on_each_member's_sign": {"agree": 2, "disagree": 0}, "on_each_pair's_order": {"agree": 0, "disagree": 0, "too_close_to_tell": 1}}, "PBEsol against r²SCAN": {"on_each_member's_sign": {"agree": 2, "disagree": 0}, "on_each_pair's_order": {"agree": 0, "disagree": 0, "too_close_to_tell": 1}, "mean_difference": 0.105, "mean_absolute_difference_as_percent_of_the_mean_size": 9.0, "mean_absolute_difference_in_changes_between_members_as_percent_of_their_mean_size": null}, "RPBE against r²SCAN": {"on_each_member's_sign": {"agree": 2, "disagree": 0}, "on_each_pair's_order": {"agree": 0, "disagree": 0, "too_close_to_tell": 1}, "mean_difference": 0.065, "mean_absolute_difference_as_percent_of_the_mean_size": 9.0, "mean_absolute_difference_in_changes_between_members_as_percent_of_their_mean_size": null}}}, {"quantity": "the adsorption energy over half a molecule, in eV", "methods_and_checks": ["Plane-wave DFT in VASP, for perfect, free-standing cuts through the crystal, relaxed in r²SCAN, and scaled to each other method's lattice. The cover has one atom in each repeat of the bare film, or 9.8 per nm². It's perfectly ordered, so it changes the bands but scatters nothing. Its atoms lie 2.7 Å apart, in rows that are 3.8 Å apart and run at 0° to [1-10] and 90° to [001]. Sizes are nominal. The ballistic conductance counts the open channels at 300 K, and isn't a resistivity. It hasn't been checked against measurements."], "members": [{"member": "0.67 nm, of Rh5H", "note": "It has moments in r²SCAN, unlike the bulk in these runs. r²SCAN tends to overestimate a metal's moments, so they may be too large or spurious. The methods differ by over half on the largest moment, which is part of their spread.", "r²SCAN": -0.43, "PBEsol": -0.64, "RPBE": -0.28}, {"member": "1.21 nm, of Rh9H", "note": "It has moments in r²SCAN, unlike the bulk in these runs. r²SCAN tends to overestimate a metal's moments, so they may be too large or spurious. The methods differ by over half on the largest moment, which is part of their spread.", "r²SCAN": -0.52, "PBEsol": -0.68, "RPBE": -0.34}], "agreement": {"margin": 0.03, "all methods": {"on_each_member's_sign": {"agree": 2, "disagree": 0}, "on_each_pair's_order": {"agree": 1, "disagree": 0}}, "PBEsol against r²SCAN": {"on_each_member's_sign": {"agree": 2, "disagree": 0}, "on_each_pair's_order": {"agree": 1, "disagree": 0}, "mean_difference": -0.185, "mean_absolute_difference_as_percent_of_the_mean_size": 38.9, "mean_absolute_difference_in_changes_between_members_as_percent_of_their_mean_size": 55.6}, "RPBE against r²SCAN": {"on_each_member's_sign": {"agree": 2, "disagree": 0}, "on_each_pair's_order": {"agree": 1, "disagree": 0}, "mean_difference": 0.165, "mean_absolute_difference_as_percent_of_the_mean_size": 34.7, "mean_absolute_difference_in_changes_between_members_as_percent_of_their_mean_size": 33.3}}}]}